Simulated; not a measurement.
{"property": "nucleation of a metal on a surface: a small cluster, flat against heaped", "metal": "Fe", "atoms": 4, "substrate": "hydroxylated monoclinic HfO₂(-111), with 2.3 terminal OH and 2.3 bridging OH per nm²", "series": ["Fe clusters on hydroxylated monoclinic HfO₂(-111), with 2.3 terminal OH and 2.3 bridging OH per nm², by the number of atoms", "Clusters of 4 atoms on hydroxylated monoclinic HfO₂(-111), with 2.3 terminal OH and 2.3 bridging OH per nm², by the metal", "Clusters of 4 Fe atoms, by the substrate"], "slab": "The slab was cut from the bulk crystal, with 3 trilayers, of which the lowest is held. Water was split on it, at places that were sought with the learned potential PET-MAD and ranked in r²SCAN+rVV10. Its back has the same ending, which is held too. Its cell has 126 atoms. A terminal OH can lean over to bridge two Hf at almost no change of energy, so an adsorbate can move it. On the like face of ZrO₂ every OH is bridging.", "method": "Plane-wave PAW DFT, with a dipole correction, a 2×2 k-mesh and 0.03 eV of Gaussian smearing, from which the energies are extrapolated to none. r²SCAN+rVV10 (cutoff 570 eV) chose the structures. PBEsol (510 eV) and rev-vdW-DF2 (510 eV) relaxed those again wherever they give a value, with no wider search. All are on r²SCAN+rVV10's lattice. HSE06+D3(BJ) (510 eV) gives single points on r²SCAN+rVV10's structures. In the DFT code each final energy had a search for lower electronic states with collinear spins, which doesn't try every magnetic order. There is no spin–orbit, zero-point or thermal term, and no vibrations were calculated. The free atom is in each method's lowest state, which needn't be the real atom's.", "search": "The learned potentials PET-MAD-S v1.6.0 and PET-OMat-S v1.0.0 (with D3) and a third one relaxed 450 random, grown and altered starts, and any that split or came within 4.3 Å of its periodic image was dropped. r²SCAN+rVV10 at 450 eV on a 1×1 k-mesh shifted off Γ began to relax 21 of their low structures, and went on with 10, of which 5 had the full settings. A potential also chose some of the relaxations' steps, but every structure here ends on DFT's own forces (at most 0.06 eV/Å, or 0.08 in the other relaxed methods).", "definitions": "A cluster is heaped if an atom sits on top of others, or stands over 1.2 Å above one and clearly further from the slab, so an upright one counts. Any other is called flat, and can be tilted, puckered or even three-dimensional. Either may be a saddle. One under which a bond of the slab has parted counts apart, as reacted. Reactions, alloying and defects weren't searched for. But for their difference, the energies are of the lower of flat and heaped, and a positive binding is a gain.", "known_errors": "This method missed our own marks against measurements. In r²SCAN+rVV10, dimers' binding on metals had a median error of 47% (0.09 eV; always guessing the measured median gives 34%), too strong in 6 of 14, with the right sign in 10 of 11 changes over 0.1 eV. Lone atoms' binding, nearly all on metals, had a median error of 26% (0.53 eV; always guessing the measured median gives 15%), too strong in 21 of 26, with the right sign in 48 of 62 changes over 0.1 eV. Whether the flat cluster of six is the lower gave the observed wetting in 50 of 59 pairs, and wrongly said 'wets' in 9 and 'does not wet' in 0, while guessing that metals alone are wetted gets 50. No nitride, silica or passivated face was among these. A search of twice the effort from another seed, on 25 random pairs of this sort, ended over 0.1 eV lower for 8 of 129 structures and as much higher for 1 (by at most 1.2 eV, or 11% of that one's binding against free atoms). It found 6 forms that the first hadn't, and missed 3. With a denser mesh (and a metal one layer thicker) or a wider sheet, the binding per atom of 12 clusters of four against free atoms moved by at most 0.09 eV (2%). Heaped less flat moved by at most 0.11 eV (10% of its mean size), but for one case whose new search missed the lowest heap, by 2.0 eV.", "doubts": ["Some of these results are doubtful; see the notes after them."], "energies_eV": {"heaped less flat, for the whole cluster (positive if flat is lower)": {"r²SCAN+rVV10": 0.01, "rev-vdW-DF2": -0.43, "HSE06+D3(BJ)": 0.53}, "binding per atom, against lone adatoms": {"r²SCAN+rVV10": 0.73, "rev-vdW-DF2": 1.22, "HSE06+D3(BJ)": 0.42}, "binding of the last atom, against a lone adatom": {"r²SCAN+rVV10": 0.99, "rev-vdW-DF2": 1.69}, "energy per atom over the bulk metal": {"r²SCAN+rVV10": 2.07, "rev-vdW-DF2": 2.0}, "binding per atom, against free atoms": {"r²SCAN+rVV10": 2.82, "rev-vdW-DF2": 3.04, "HSE06+D3(BJ)": 2.04}, "binding against two clusters, of 2 and 2 atoms": {"r²SCAN+rVV10": 1.17, "rev-vdW-DF2": 1.78, "HSE06+D3(BJ)": 0.71}}, "agreement_on_the_sign": {"heaped less flat, for the whole cluster (positive if flat is lower)": "the methods disagree", "binding per atom, against lone adatoms": "all 3 methods agree"}, "changes_of_form": ["In PBEsol the flat cluster reacted with the surface."], "reacted_over_the_lowest_intact_in_r²SCAN+rVV10_eV": -0.02, "structures_in_r²SCAN+rVV10": {"surface_cell_ang": [[11.87, 0.0], [-4.94, 11.03]], "flat": {"shape": "planar", "raised_atoms": 0, "distances_between_neighbours_ang": [2.25, 2.35, 2.46, 2.46, 2.47], "each_atom's_nearest_in_the_slab_ang": ["O 1.98", "O 2.02", "O 2.04, O 2.08", "O 2.03"], "heights_over_the_clean_slab's_highest_atom_but_H_ang": [0.58, 0.7, 0.44, 1.07], "largest_move_of_a_slab_atom_but_H_ang": 1.04, "bader_charge_e": 0.73, "atoms'_Hirshfeld_moments_muB": [2.9, 3.0, 2.9, 3.6], "moment_of_the_cell_muB": 12.0, "highest_filled_and_lowest_empty_level_on_the_mesh_from_the_vacuum_eV": [-3.44, -2.49], "binding_within_the_cluster_lifted_off_and_frozen_eV": 6.72, "binding_of_that_frozen_cluster_to_the_slab_eV": 4.54, "distance_to_its_periodic_image_ang": 9.0, "atoms_from_its_middle_ang": ["Fe -1.16 -1.68 -0.12", "Fe 1.00 -0.76 0.01", "Fe -0.90 0.77 -0.26", "Fe 1.06 1.67 0.37"], "nearest_slab_atoms_ang": ["O -1.73 -2.74 -1.70", "O 2.51 -1.99 -0.56", "O 2.02 2.27 -1.32", "O -2.65 1.72 -0.65", "O -0.78 1.10 -2.31", "H 2.53 3.10 -1.01", "Hf -0.35 -0.96 -2.45", "H 3.31 -2.11 -0.04", "O 1.65 -0.35 -2.60", "H -3.20 2.23 -0.05", "H -3.92 -0.96 -0.76", "Hf 0.12 3.02 -2.27", "Hf -2.86 1.48 -2.71", "O 0.76 -2.82 -2.55"]}, "heaped": {"shape": "three-dimensional", "raised_atoms": 1, "distances_between_neighbours_ang": [2.26, 2.26, 2.29, 2.34, 2.39, 2.55], "each_atom's_nearest_in_the_slab_ang": ["H 3.94", "O 1.92", "O 2.06, O 2.13", "O 1.99"], "heights_over_the_clean_slab's_highest_atom_but_H_ang": [2.37, 0.58, 0.32, 0.8], "largest_move_of_a_slab_atom_but_H_ang": 2.28, "bader_charge_e": 0.52, "atoms'_Hirshfeld_moments_muB": [2.8, 2.5, 2.6, 2.8], "moment_of_the_cell_muB": 10.0, "highest_filled_and_lowest_empty_level_on_the_mesh_from_the_vacuum_eV": [-3.09, -2.43], "binding_within_the_cluster_lifted_off_and_frozen_eV": 7.52, "binding_of_that_frozen_cluster_to_the_slab_eV": 3.74, "distance_to_its_periodic_image_ang": 9.7, "atoms_from_its_middle_ang": ["Fe -0.24 0.25 1.35", "Fe -0.80 -1.01 -0.44", "Fe -0.36 1.27 -0.70", "Fe 1.39 -0.51 -0.22"], "nearest_slab_atoms_ang": ["O -1.07 -1.98 -2.07", "O 3.06 -1.36 -0.89", "O -0.05 1.74 -2.67", "O -0.99 3.24 -1.19", "H 3.85 -1.47 -0.35", "H -3.25 -0.21 -1.14", "Hf 0.29 -0.29 -2.85", "H -1.40 3.89 -0.60", "O 2.29 0.34 -2.97", "Hf -2.14 2.22 -2.96", "O 1.41 -2.12 -2.93", "O -3.83 -0.85 -1.60", "Hf 0.73 3.77 -2.62", "O 2.44 2.92 -1.63"]}, "reacted": {"shape": "planar", "distances_between_neighbours_ang": [2.26, 2.27, 2.43, 2.48, 2.49], "each_atom's_nearest_in_the_slab_ang": ["O 2.03, O 2.10", "O 2.02", "O 2.01", "O 1.96"], "heights_over_the_clean_slab's_highest_atom_but_H_ang": [0.43, 0.72, 0.7, 0.97], "slab_bonds_parted": {"H–O": 1}, "largest_move_of_a_slab_atom_but_H_ang": 0.92, "bader_charge_e": 0.67, "atoms'_Hirshfeld_moments_muB": [2.9, 3.1, 2.8, 3.5], "moment_of_the_cell_muB": 12.0, "highest_filled_and_lowest_empty_level_on_the_mesh_from_the_vacuum_eV": [-3.31, -2.5], "distance_to_its_periodic_image_ang": 9.0, "atoms_from_its_middle_ang": ["Fe -0.88 0.79 -0.28", "Fe -1.17 -1.65 0.02", "Fe 0.93 -0.80 0.00", "Fe 1.13 1.66 0.26"], "nearest_slab_atoms_ang": ["O 1.99 2.33 -1.36", "O 2.51 -1.89 -0.60", "O -1.64 -2.54 -1.74", "O -2.63 1.77 -0.64", "O -0.73 1.24 -2.32", "H 3.30 -1.97 -0.05", "Hf -0.28 -0.83 -2.45", "H -3.20 2.23 -0.03", "H 2.73 3.62 -0.80", "O 1.71 -0.24 -2.74", "H -3.84 -0.80 -0.78", "Hf 0.23 3.14 -2.27", "Hf -2.79 1.63 -2.72", "O 0.83 -2.69 -2.60"]}}, "states_in_HSE06+D3(BJ)": {"flat": {"moment_of_the_cell_muB": 12.0, "highest_filled_and_lowest_empty_level_on_the_mesh_from_the_vacuum_eV": [-3.72, -2.07]}, "heaped": {"moment_of_the_cell_muB": 10.0, "highest_filled_and_lowest_empty_level_on_the_mesh_from_the_vacuum_eV": [-3.39, -2.15]}, "clean slab": {"band_edges_from_the_vacuum_on_a_2x2_mesh_through_Gamma_eV": [-7.74, -1.76]}, "D3's_part_of_heaped_less_flat_which_can_jump_with_coordination_eV": 0.14}, "lone_adatom": {"binding_against_the_free_atom_eV": {"r²SCAN+rVV10": 2.09, "PBEsol": 2.14, "rev-vdW-DF2": 1.81, "HSE06+D3(BJ)": 1.62}, "in_r²SCAN+rVV10": {"each_atom's_nearest_in_the_slab_ang": ["O 1.99, O 2.06"], "heights_over_the_clean_slab's_highest_atom_but_H_ang": [0.47], "largest_move_of_a_slab_atom_but_H_ang": 0.24, "bader_charge_e": 0.3, "atoms'_Hirshfeld_moments_muB": [3.9], "moment_of_the_cell_muB": 4.0, "highest_filled_and_lowest_empty_level_on_the_mesh_from_the_vacuum_eV": [-4.2, -2.43]}}, "free_atom's_unpaired_electrons": {"r²SCAN+rVV10": 4.0, "PBEsol": 4.0, "rev-vdW-DF2": 4.0, "HSE06+D3(BJ)": 4.0}, "bulk_metal_cohesive_energy_eV": {"r²SCAN+rVV10": 4.88, "PBEsol": 5.66, "rev-vdW-DF2": 5.03}, "clean_slab_in_r²SCAN+rVV10": {"band_edges_from_the_vacuum_on_a_2x2_mesh_through_Gamma_eV": [-7.01, -2.15]}, "other_runs": "Those of the lone adatom, the clean slab and the other references are in this pair's record of two atoms, and each smaller cluster's in its own.", "notes_on_the_results": {"doubts": ["Under the heaped cluster of 3, a slab atom over 4.5 Å away moved by 1.8 Å, so its energy may include a change of the surface itself.", "With 3 Fe a reacted structure lies lower in r²SCAN+rVV10, so the intact ones that the energies use are only metastable."]}, "run_times": ["relaxations with a learned potential, and not DFT, 5 runs (130 atoms): 2 to 31 s each on one shared H100.", "search for a cluster's structures on the learned potential PET-MAD-S v1.6.0 (130 atoms): 1,356 s on 8 vCPUs (AMD EPYC).", "search for a cluster's structures on the learned potential PET-OMat-S v1.0.0 (130 atoms): 819 s on 8 vCPUs (AMD EPYC).", "r²SCAN+rVV10 points of a first look at a cluster, in the DFT code, 9 runs (130 atoms): 14 to 22 s each on one H100.", "r²SCAN+rVV10 points of a first look at a cluster (first steps chosen on PET-MAD-S v1.6.0, corrected to them), in the DFT code, 6 runs (130 atoms): 24 to 34 s each on one H100.", "r²SCAN+rVV10 points of a first look at a cluster (first steps chosen on PET-OMat-S v1.0.0, corrected to them), in the DFT code, 6 runs (130 atoms): 27 to 33 s each on one H100.", "r²SCAN+rVV10 points that relax a cluster (first steps chosen on PET-OMat-S v1.0.0, corrected to them), in the DFT code, 4 runs (130 atoms): 45 to 114 s each on one H100.", "r²SCAN+rVV10 points that relax a cluster, in the DFT code, 4 runs (130 atoms): 24 to 64 s each on one H100.", "r²SCAN+rVV10 points that relax a cluster (first steps chosen on PET-MAD-S v1.6.0, corrected to them), in the DFT code, 2 runs (130 atoms): 80 to 178 s each on one H100.", "r²SCAN+rVV10 points that relax a cluster, with the search for lower states (first steps chosen on PET-OMat-S v1.0.0, corrected to them), in the DFT code, 2 runs (130 atoms): 143 to 210 s each on one H100.", "r²SCAN+rVV10 points that relax a cluster, with the search for lower states, in the DFT code, 2 runs (130 atoms): 110 to 150 s each on one H100.", "r²SCAN+rVV10 points that relax a cluster, with the search for lower states (first steps chosen on PET-MAD-S v1.6.0, corrected to them), in the DFT code (130 atoms): 153 s on one H100.", "PBEsol points that relax a cluster, with the search for lower states (first steps chosen on PET-OMat-S v1.0.0, corrected to them), in the DFT code (130 atoms): 85 s on one H100.", "rev-vdW-DF2 points that relax a cluster, with the search for lower states (first steps chosen on PET-OMat-S v1.0.0, corrected to them), in the DFT code (130 atoms): 108 s on one H100.", "HSE06+D3(BJ) single point of a cluster on its slab, with the search for lower states, in the DFT code, 2 runs (130 atoms): 428 to 627 s each on one H100.", "r²SCAN+rVV10 single points of a cluster lifted off its slab, with the search for lower states, in the DFT code, 2 runs (4 atoms): 22 to 43 s each on one H100.", "PBEsol points that relax a cluster, with the search for lower states, in the DFT code (130 atoms): 63 s on one H100.", "rev-vdW-DF2 points that relax a cluster, with the search for lower states, in the DFT code (130 atoms): 74 s on one H100."]}